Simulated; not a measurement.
{"formula": "Gd(HF)(BF4)2F", "space_group": "P2_1/m", "property": "phonon spectrum", "method": {"name": "harmonic phonons by finite displacements in r²SCAN", "program": "Our DFT code for the forces and phonopy 4.13 for the interpolation, with our own scripts for the force constants and sums", "known_error": "In our tests of r²SCAN, 11 of 136 crystals with a measured structure had an imaginary mode, and in 7 crystals whose lowest mode was at 20i to 73i cm⁻¹, VASP's lay within 9 cm⁻¹ of it."}, "notes": ["The force constants are from frozen waves at 8 distinct wavevectors, on a superlattice that is at least 11 Å across.", "The LO–TO splitting is from Born charges and ε∞ found by perturbation theory in our DFT code with PBEsol, on the crystal as relaxed in PBEsol, so the longitudinal modes and the highest frequency are less sure than the rest.", "The optical frequencies at Γ are without the shift of the longitudinal modes.", "The zone's boundary is listed only where a wave doubles the cell.", "The dispersion's lines are in the reciprocal axes of the conventional cell, and run from Γ up to the wave that doubles the primitive cell. A point with * is interpolated, which is least sure for the lowest branches, and can make a real mode imaginary. At ζ = 0 the longitudinal modes have their shift for that direction.", "A negative frequency is an imaginary one.", "Wavevectors q are in the reciprocal axes of the conventional cell.", "The remaining notes are on the crystal's structure and ground state.", "The gap of a halide in r²SCAN is typically 25 to 35% too narrow, by our tests.", "r²SCAN can choose the wrong magnetic order, or give one to a crystal that really has none."], "caution": "Some of these results are doubtful; see the notes after them.", "structure": {"cell": {"a": 7.03, "b": 5.759, "c": 8.648, "beta": 113.12}, "sites": [["Gd", "2e", 0.2307, 0.25, 0.1553], ["B", "2e", 0.4223, 0.25, 0.8107], ["B", "2e", 0.7399, 0.25, 0.5499], ["H", "2e", 0.9417, 0.25, 0.3559], ["F", "2a", 0, 0, 0], ["F", "2e", 0.2761, 0.25, 0.8852], ["F", "2e", 0.3311, 0.25, 0.6405], ["F", "2e", 0.5692, 0.25, 0.3966], ["F", "2e", 0.9212, 0.25, 0.5211], ["F", "2e", 0.9437, 0.25, 0.2453], ["F", "4f", 0.2642, 0.5521, 0.3566], ["F", "4f", 0.4488, 0.5516, 0.1304]], "relaxed_in": "r²SCAN", "starting_structure": "a guess, made by putting other elements into another crystal's structure, and relaxing or resizing it with learned potentials"}, "values": {"has_imaginary_modes": true, "most_imaginary_frequency_cm-1": -25, "most_imaginary_at": "q = (1/2, 0, 0)", "highest_frequency_cm-1": 3342, "optical_frequencies_at_gamma_cm-1": [36, 48, 67, 76, 79, 90, 92, 93, 94, 103, 115, 117, 119, 125, 134, 138, 138, 145, 148, 152, 155, 162, 164, 169, 172, 173, 179, 183, 186, 186, 192, 199, 203, 207, 217, 315, 316, 334, 350, 352, 352, 354, 377, 380, 385, 408, 491, 509, 514, 516, 518, 522, 523, 529, 530, 532, 538, 538, 547, 670, 697, 775, 779, 794, 804, 837, 859, 925, 952, 963, 999, 1008, 1017, 1033, 1048, 1095, 1100, 1182, 1212, 3272, 3275], "highest_longitudinal_frequency_at_gamma_cm-1": 3342, "frequencies_at_zone_boundary_cm-1": {"q = (1/2, 0, 0)": [-25, 49, 58, 64, 66, 70, 71, 75, 81, 87, 87, 98, 105, 108, 111, 112, 117, 131, 132, 138, 143, 150, 155, 157, 157, 158, 162, 173, 174, 179, 183, 188, 190, 194, 211, 218, 219, 229, 313, 319, 334, 347, 352, 353, 354, 373, 384, 390, 408, 506, 511, 516, 518, 520, 522, 528, 529, 530, 531, 537, 538, 544, 670, 697, 776, 779, 796, 802, 837, 876, 926, 953, 969, 1001, 1011, 1013, 1034, 1079, 1093, 1152, 1203, 1209, 3273, 3281], "q = (1/2, 0, 1/2)": [14, 35, 50, 54, 61, 75, 75, 83, 84, 90, 91, 93, 98, 103, 107, 122, 123, 126, 130, 136, 145, 147, 148, 154, 156, 163, 171, 173, 174, 178, 186, 191, 192, 198, 207, 214, 218, 234, 312, 319, 334, 344, 349, 350, 365, 373, 381, 389, 408, 503, 506, 516, 517, 520, 526, 526, 526, 530, 533, 538, 538, 544, 670, 697, 775, 781, 797, 801, 837, 870, 925, 955, 965, 1001, 1012, 1019, 1043, 1086, 1103, 1115, 1212, 1212, 3269, 3307], "q = (0, 0, 1/2)": [24, 44, 44, 51, 52, 58, 68, 73, 81, 86, 87, 93, 106, 113, 125, 125, 127, 133, 135, 140, 142, 144, 154, 163, 163, 166, 170, 172, 176, 179, 181, 187, 189, 193, 205, 213, 218, 220, 315, 316, 334, 344, 350, 353, 364, 378, 379, 381, 408, 503, 513, 515, 517, 518, 523, 525, 526, 531, 531, 538, 544, 552, 670, 697, 776, 780, 795, 804, 837, 861, 924, 954, 966, 1001, 1008, 1014, 1032, 1048, 1104, 1133, 1212, 1239, 3273, 3314], "q = (1/2, 1/2, 1/2)": [38, 38, 53, 53, 68, 68, 78, 78, 94, 94, 97, 97, 110, 110, 122, 122, 126, 126, 132, 132, 144, 144, 149, 149, 156, 156, 170, 170, 184, 184, 191, 191, 194, 194, 204, 204, 212, 212, 314, 314, 344, 344, 350, 350, 371, 371, 380, 380, 457, 457, 510, 510, 518, 518, 523, 523, 529, 529, 536, 536, 547, 547, 694, 694, 777, 777, 798, 798, 842, 842, 948, 948, 994, 994, 1021, 1021, 1067, 1067, 1090, 1090, 1209, 1209, 3275, 3275], "q = (1/2, 1/2, 0)": [38, 38, 50, 50, 67, 67, 79, 79, 86, 86, 92, 92, 106, 106, 118, 118, 129, 129, 137, 137, 147, 147, 152, 152, 160, 160, 164, 164, 182, 182, 185, 185, 203, 203, 207, 207, 214, 214, 313, 313, 343, 343, 351, 351, 370, 370, 379, 379, 456, 456, 511, 511, 518, 518, 524, 524, 529, 529, 534, 534, 547, 547, 694, 694, 777, 777, 798, 798, 842, 842, 953, 953, 988, 988, 1010, 1010, 1063, 1063, 1116, 1116, 1201, 1201, 3273, 3273], "q = (0, 1/2, 0)": [43, 43, 50, 50, 58, 58, 77, 77, 96, 96, 104, 104, 110, 110, 120, 120, 126, 126, 133, 133, 134, 134, 154, 154, 160, 160, 172, 172, 178, 178, 185, 185, 195, 195, 211, 211, 215, 215, 314, 314, 341, 341, 352, 352, 370, 370, 380, 380, 459, 459, 515, 515, 516, 516, 522, 522, 526, 526, 536, 536, 548, 548, 697, 697, 777, 777, 798, 798, 840, 840, 954, 954, 984, 984, 1029, 1029, 1071, 1071, 1102, 1102, 1195, 1195, 3271, 3271], "q = (0, 1/2, 1/2)": [44, 44, 57, 57, 65, 65, 75, 75, 81, 81, 97, 97, 105, 105, 120, 120, 129, 129, 135, 135, 141, 141, 154, 154, 160, 160, 166, 166, 178, 178, 189, 189, 198, 198, 210, 210, 219, 219, 314, 314, 342, 342, 350, 350, 371, 371, 380, 380, 457, 457, 514, 514, 516, 516, 522, 522, 527, 527, 536, 536, 548, 548, 696, 696, 777, 777, 798, 798, 840, 840, 950, 950, 989, 989, 1021, 1021, 1072, 1072, 1087, 1087, 1210, 1210, 3275, 3275]}, "dispersion_cm-1": {"(ζ, 0, 0)": {"ζ = 0": [0, 0, 0, 36, 48, 67, 76, 79, 90, 92, 94, 94, 103, 115, 119, 122, 125, 134, 138, 142, 148, 150, 155, 156, 162, 164, 169, 172, 179, 181, 183, 186, 192, 197, 199, 203, 208, 227, 316, 316, 334, 350, 352, 352, 354, 378, 380, 385, 408, 509, 512, 514, 519, 520, 522, 523, 529, 530, 532, 538, 542, 549, 670, 697, 776, 779, 796, 804, 837, 874, 925, 952, 963, 999, 1017, 1021, 1033, 1075, 1095, 1153, 1194, 1212, 3272, 3278], "ζ = 1/4*": [5, 30, 36, 52, 58, 69, 70, 83, 84, 86, 92, 101, 101, 106, 118, 118, 128, 130, 134, 136, 149, 150, 154, 157, 161, 162, 164, 174, 176, 177, 185, 186, 188, 193, 208, 212, 214, 228, 314, 318, 334, 349, 352, 352, 354, 374, 384, 386, 408, 506, 513, 514, 517, 521, 522, 526, 529, 530, 532, 538, 540, 546, 670, 697, 776, 779, 796, 803, 837, 875, 926, 953, 966, 1000, 1015, 1016, 1033, 1077, 1093, 1153, 1198, 1211, 3271, 3281], "ζ = 1/2": [-25, 49, 58, 64, 66, 70, 71, 75, 81, 87, 87, 98, 105, 108, 111, 112, 117, 131, 132, 138, 143, 150, 155, 157, 157, 158, 162, 173, 174, 179, 183, 188, 190, 194, 211, 218, 219, 229, 313, 319, 334, 347, 352, 353, 354, 373, 384, 390, 408, 506, 511, 516, 518, 520, 522, 528, 529, 530, 531, 537, 538, 544, 670, 697, 776, 779, 796, 802, 837, 876, 926, 953, 969, 1001, 1011, 1013, 1034, 1079, 1093, 1152, 1203, 1209, 3273, 3281]}, "(0, ζ, 0)": {"ζ = 0": [0, 0, 0, 38, 48, 67, 76, 79, 90, 92, 93, 94, 103, 115, 117, 119, 129, 134, 138, 138, 145, 152, 155, 162, 164, 165, 172, 173, 174, 183, 186, 186, 192, 199, 200, 206, 207, 217, 315, 316, 334, 350, 352, 352, 354, 377, 380, 385, 436, 491, 509, 514, 516, 519, 522, 523, 529, 530, 532, 538, 538, 547, 693, 697, 775, 779, 794, 804, 837, 859, 947, 952, 963, 1008, 1017, 1033, 1048, 1095, 1100, 1105, 1182, 1212, 3272, 3275], "ζ = 1/4*": [30, 40, 43, 50, 51, 64, 74, 79, 84, 88, 97, 101, 107, 110, 112, 124, 125, 129, 135, 140, 150, 152, 154, 158, 159, 162, 163, 170, 178, 182, 186, 187, 191, 195, 208, 209, 213, 214, 315, 315, 337, 346, 351, 353, 360, 378, 380, 380, 442, 480, 510, 515, 516, 519, 522, 523, 527, 528, 536, 537, 541, 548, 694, 698, 775, 778, 795, 802, 836, 851, 949, 955, 970, 999, 1024, 1032, 1055, 1088, 1099, 1106, 1185, 1207, 3271, 3274], "ζ = 1/2": [43, 43, 50, 50, 58, 58, 77, 77, 96, 96, 104, 104, 110, 110, 120, 120, 126, 126, 133, 133, 134, 134, 154, 154, 160, 160, 172, 172, 178, 178, 185, 185, 195, 195, 211, 211, 215, 215, 314, 314, 341, 341, 352, 352, 370, 370, 380, 380, 459, 459, 515, 515, 516, 516, 522, 522, 526, 526, 536, 536, 548, 548, 697, 697, 777, 777, 798, 798, 840, 840, 954, 954, 984, 984, 1029, 1029, 1071, 1071, 1102, 1102, 1195, 1195, 3271, 3271]}, "(0, 0, ζ)": {"ζ = 0": [0, 0, 0, 36, 48, 67, 76, 79, 90, 92, 94, 94, 103, 115, 119, 125, 128, 134, 138, 139, 148, 149, 155, 158, 162, 164, 169, 172, 176, 179, 183, 186, 192, 199, 203, 205, 217, 219, 316, 316, 334, 350, 352, 352, 354, 377, 380, 385, 408, 503, 511, 514, 518, 519, 522, 523, 529, 530, 532, 538, 541, 556, 670, 697, 777, 779, 795, 804, 837, 859, 925, 952, 963, 999, 1015, 1017, 1033, 1048, 1095, 1136, 1212, 1236, 3272, 3321], "ζ = 1/4*": [28, 30, 35, 42, 45, 59, 64, 82, 83, 90, 93, 100, 105, 117, 120, 122, 127, 133, 136, 140, 145, 149, 153, 160, 162, 167, 167, 173, 174, 182, 183, 186, 189, 194, 204, 211, 218, 218, 315, 316, 334, 346, 350, 353, 360, 377, 379, 383, 408, 503, 512, 515, 517, 519, 523, 523, 528, 531, 531, 538, 543, 554, 670, 697, 776, 779, 795, 804, 837, 860, 925, 953, 964, 1000, 1011, 1015, 1033, 1048, 1099, 1135, 1212, 1238, 3273, 3317], "ζ = 1/2": [24, 44, 44, 51, 52, 58, 68, 73, 81, 86, 87, 93, 106, 113, 125, 125, 127, 133, 135, 140, 142, 144, 154, 163, 163, 166, 170, 172, 176, 179, 181, 187, 189, 193, 205, 213, 218, 220, 315, 316, 334, 344, 350, 353, 364, 378, 379, 381, 408, 503, 513, 515, 517, 518, 523, 525, 526, 531, 531, 538, 544, 552, 670, 697, 776, 780, 795, 804, 837, 861, 924, 954, 966, 1001, 1008, 1014, 1032, 1048, 1104, 1133, 1212, 1239, 3273, 3314]}}, "density_of_states": {"bin_width_cm-1": 200, "percent_of_modes": [40, 17, 17, 6, 7, 8, 2, 0, 0, 0, 0, 0, 0, 0, 0, 0, 2], "percent_imaginary": 0.1}, "mean_frequency_cm-1": null, "zero_point_energy_meV_per_atom": null, "vibrational_entropy_J_per_K_mol_atoms": null, "isochoric_heat_capacity_J_per_K_mol_atoms": null}, "ground_state": {"method": "r²SCAN", "program": "our DFT code", "energy_above_hull_meV_per_atom": 0, "magnetic_order": "antiferromagnetic", "kind_of_order_is_decided_in_this_method": false}, "notes_on_the_results": {"notes": ["There are imaginary modes at 1 of the 8 wavevectors that were calculated. The lowest calculated mode is 25i cm⁻¹ at q = (1/2, 0, 0). It has 99% of its kinetic energy on F. F moves furthest. So the crystal would probably distort at 0 K, unless zero-point motion prevents it. Heat can make such a structure stable, which harmonic phonons can't show.", "The sums over the modes don't count as values, since they need every mode to be real. With every imaginary mode taken as a real one of the same size, the sums over the zone give a mean frequency of 491 cm⁻¹, a zero-point energy of 91.2 meV per atom, and at 298 K an entropy of 21.3 and a heat capacity of 17.2 J/(K·mol of atoms). The lowest gap in the spectrum runs from 239 to 312 cm⁻¹.", "The forces are those of its calculated antiferromagnetic order at 0 K.", "The remaining notes are on the crystal's structure and ground state.", "The magnetic order is undecided, since the lowest states are too close to rank with confidence.", "The gap depends on the order: in r²SCAN and on the same k-points, another state, with a net moment of 7.0 μB per formula unit, has a gap that is 0.08 eV narrower."]}, "run_times": {"this_property": ["Our DFT code, r²SCAN single point, 220 runs (spin-polarised): from 15 s (28 atoms, 48 k-points) to 2.0 min (56 atoms, 24 k-points) on 16 vCPUs, summing to 3.2 h.", "Our DFT code, PBEsol single point (28 atoms, 36 k-points, spin-polarised): 53 s on 4 vCPUs (Intel Xeon).", "Our DFT code, PBEsol single point (28 atoms, 144 k-points, spin-polarised): 38 s on 16 vCPUs (Intel Xeon).", "Our DFT code, PBEsol relaxation (28 atoms, 36 k-points, spin-polarised, 7 steps): 37 s on 16 vCPUs (Intel Xeon).", "Our DFT code, PBEsol single point with band energies, 2 runs (28 atoms, 144 k-points, spin-polarised): 20 s (bands at 39 k-points) and 47 s (bands at 76 k-points) on 16 vCPUs.", "Our DFT code, PBEsol DFPT permittivity and Born charges with their ground state (28 atoms, 36 k-points, further k-points of its own for the field's response, spin-polarised): 65 s on 16 vCPUs (Intel Xeon).", "phonopy, phonon spectrum and thermal properties from given force constants (28 atoms): 9 s on 4 vCPUs (AMD EPYC).", "phonopy, phonon density of states from given force constants (28 atoms): 3 s on 4 vCPUs (AMD EPYC).", "phonopy, phonon dispersion from given force constants (28 atoms): 2 s on 4 vCPUs (AMD EPYC).", "Together these used 52 vCPU-hours."]}}